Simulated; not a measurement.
{"formula": "Sr4S3", "space_group": "R-3m", "property": "plasma frequency and Fermi velocity", "method": {"name": "r²SCAN+rVV10", "program": "The DFT code and BoltzTraP2 26.3.1", "known_error": "In our tests on 28 metals, its plasma frequencies missed the measured ones by 13% in the median and were mostly too high, most of all in the magnets Fe and FeSn, at 1.7 and 2.6 times the measured."}, "notes": ["BoltzTraP2 interpolated the bands from 299 irreducible k-points. The sums over the Fermi surface are at 300 K, without spin–orbit coupling. The plasma frequency is Drude's, unscreened. All electrons are taken to have one mean free path λ, which isn't calculated. Correlations that make electrons heavier are left out.", "These are the figures of the magnetic order that is given, and can change much with that order."], "caution": "Some of these results are doubtful; see the notes after them.", "structure": {"cell": {"a": 4.244, "c": 42.018}, "sites": [["Sr", "6c", 0, 0, 0.1243], ["Sr", "6c", 0, 0, 0.3745], ["S", "3a", 0, 0, 0], ["S", "6c", 0, 0, 0.2503]], "relaxed_in": "r²SCAN+rVV10", "starting_structure": "a guess, made by putting other elements into a known structure and scaling its cell"}, "values": {"plasma_frequency_eV": 1.33, "rms_fermi_velocity_1e5_m_per_s": 3.35, "resistivity_times_mean_free_path_1e-16_ohm_m2": 102, "lowest_plasma_frequency_eV": 0.7, "highest_plasma_frequency_eV": 1.55, "resistivity_times_mean_free_path_along_best_axis_1e-16_ohm_m2": 79.0, "resistivity_times_mean_free_path_along_worst_axis_1e-16_ohm_m2": 240, "spin_polarisation_of_current_percent": -55}, "ground_state": {"method": "r²SCAN+rVV10", "program": "dft", "energy_above_hull_meV_per_atom": null, "magnetic_order": "ferrimagnetic", "kind_of_order_is_decided_in_this_method": false}, "notes_on_the_results": {"notes": ["The plasma frequency is 1.55 eV in the ab plane and 0.70 along c, with a root mean square of 1.33.", "The resistivity times λ is 79.0 × 10⁻¹⁶ Ω m² in the ab plane and 240 along c, with a harmonic mean of 102.", "The mean plasma frequency is 0.63 eV for the majority spin and 1.17 eV for the minority spin, which add in squares. In these sums the two spins have 0.07 and 0.12 states per eV and atom, with root-mean-square velocities of 2.62 and 3.71 × 10⁵ m/s. With one relaxation time, the current's spin polarisation is 55%, in favour of the minority spin.", "In this method it has few carriers, whose number rests on a slight overlap of the bands, so these figures are only rough.", "The remaining notes are on the crystal's structure and ground state.", "The magnetic order is undecided, since the lowest states are too close to rank with confidence. The spin density's absolute value adds up to 0.55 μB per formula unit, and the moments within atomic spheres, without their signs, to 0.01. Before it's relaxed, this state lies 1.1 meV per atom below the one without spin, and 1.0 on a finer k-mesh. DFT often gives a metal weak moments that the real one lacks, so this one's may not be real.", "The lowest antiferromagnetic state lies level with this one, with the full k-points and before either is relaxed.", "The energy above the hull has no value, since the competing phases weren't searched for spins that no one atom holds, which could lower them too. The crystal's state without spin lies at least 44 meV per atom above the hull, by our list of measured and predicted phases in the same method, and perhaps much more."]}, "run_times": {"this_property": ["r²SCAN+rVV10 single point with band energies, 5 runs (7 atoms, 512 k-points, spin-polarised): from 86 s to 2.6 min (both of those: bands at 320 k-points) on 4 vCPUs (Intel Xeon), summing to 9.8 min.", "BoltzTraP2, band interpolation and Boltzmann transport, 3 runs (7 atoms, 6 bands): from 3 s (49 irreducible k-points) to 4 s (299 irreducible k-points) on 4 vCPUs (AMD EPYC), summing to 10 s.", "Together these used 40 vCPU-minutes."]}}